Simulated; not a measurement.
{"material": "Fm-3m SrF₂(111) on I4/mmm Ba₂SnO₄(001)", "family": "junctions of semiconductors and insulators", "design": {"substrate": "Ba2SnO4", "film": "SrF2", "fit": 1}, "method": "One abrupt interface between two stoichiometric slabs in vacuum, at 0 K, with the film strained to the substrate. Indices are on the axes of each space group's standard setting. Each crystal was relaxed beforehand in r²SCAN+rVV10 in VASP. The learned potential PET-MAD ranked its faces and endings, and with D3 chose the arrangement, and but for magnetic metals and some other magnets set the film's thinning and inner displacements and each slab's far face, which DFT holds as they are. r²SCAN+rVV10 in our DFT code (PAW, 480 eV, dipole correction) relaxed up to 6 Å on each side of the interface, and the same atoms of each slab alone, for up to three pairs of endings. The values are those of the pair with the highest work of separation less the cost of its two cuts, which is the potential's less what the bare slabs gain in DFT. Band edges are those of the unstrained bulk crystals in HSE06, plus any spin–orbit shift from r²SCAN in VASP, lined up by the atoms' potentials in each slab's middle, and followed to the interface along any field there.", "check_against_measurements": {"summary": "The valence offsets were compared with published measurements on 103 pairs, whatever face was measured, and the conduction offsets on 40, many of them derived from measured gaps. They were 0.91 and 0.93 eV off (root mean square). Half of the valence offsets were within 0.38 eV, but 19 missed by over 1 eV, and the worst by 3.9 eV. Sorted afterwards, those with a face that is said to be made neutral by a partly filled plane, or with a warning of a field, did no better than predicting no change, and those with a gap of over 6 eV were about 1.2 eV off. The work and the dipole are unchecked. About a fifth of the library was added after this comparison: most of its magnets, ordered alloys and semimetals, every crystal of over 24 atoms, and those with Pr, Nd or a noble gas.", "properties": {"valence offset": {"bar": "missed, with a mean error in a change of 0.92 eV, against a bar of 0.35 and 1.76 for predicting no change", "least_change_taken_as_resolved": "0.95 eV"}, "conduction offset": {"bar": "missed, with a mean error in a change of 0.70 eV, against a bar of 0.35 and 1.42 for predicting no change", "least_change_taken_as_resolved": "0.95 eV"}}}, "known_limit": "Our DFT code often warns that a k-mesh, which is shifted off Γ, lacks the crystal's symmetry. For 107 bulk crystals with that warning, the HSE06 gaps were within 0.1 eV of VASP's. Its effect on the slabs is untested.", "warnings": ["Nothing tests how far the two crystals would react in time, or whether this interface could be grown. Other faces, endings or oxygen contents can give very different values."], "substrate": {"formula": "Ba2SnO4", "space_group": "I4/mmm", "lattice_lengths_A": [4.144, 4.144, 13.277], "face": "(001)", "cells_in_the_ending": 1, "outer_planes_before_relaxing": "BaO, SnO₂ at 2.1 Å", "on_the_relaxed_bare_face": "each element's outermost atom lies at a depth of 0.0 Å for O, 0.1 Å for Ba and 2.0 Å for Sn", "hse06_gap_eV": 4.42, "r2scan_rvv10_gap_without_spin_orbit_coupling_eV": 3.47, "spin_orbit_coupling_included": true, "bare_ionisation_energy_eV": 4.86, "bare_electron_affinity_eV": 0.44}, "film": {"formula": "SrF2", "space_group": "Fm-3m", "lattice_lengths_A": [5.774, 5.774, 5.774], "face": "(111)", "cells_in_the_ending": 1, "outer_planes_before_relaxing": "F, Sr at 0.8 Å, F at 1.7 Å", "on_the_relaxed_bare_face": "each element's outermost atom lies at a depth of 0.0 Å for F and 0.8 Å for Sr", "note": "The lattice lengths are the unstrained crystal's, and the bare levels the strained film's.", "hse06_gap_eV": 9.07, "r2scan_rvv10_gap_without_spin_orbit_coupling_eV": 7.5, "spin_orbit_coupling_included": true, "bare_ionisation_energy_eV": 9.5, "bare_electron_affinity_eV": 0.43}, "fit": "6 cells of SrF₂(111) on 5 of Ba₂SnO₄(001), with [10-1] along [010], in 85.9 Å² and 213 atoms; the film is strained by +1.5% and −2.3% in the plane and +0.6% along its normal", "values": {"valence_offset_eV": -4.12, "conduction_offset_eV": 0.53, "work_of_separation_J_per_m2": 0.38, "shortest_distance_across_A": 2.71, "interface_dipole_eV": 0.52, "alignment": "straddling (type I), with the lower conduction edge in Ba₂SnO₄ and the higher valence edge in Ba₂SnO₄"}, "standard_errors": {}, "definitions": {"valence_offset_eV": "The film's valence edge less the substrate's.", "conduction_offset_eV": "The film's conduction edge less the substrate's.", "work_of_separation_J_per_m2": "The energy to part the interface into two relaxed slabs, with the film still strained.", "shortest_distance_across_A": "The shortest distance between an atom of the substrate and one of the film.", "interface_dipole_eV": "How far joining raises the film's levels against the substrate's, from where a common vacuum level puts them."}, "search": ["the learned potential PET-MAD, with D3's dispersion, relaxed 32 placings, and has a work of separation of 0.45 J/m² for this one", "Ba₂SnO₄ ends, before relaxing and in one cell of its face, in BaO, SnO₂ at 2.1 Å", "SrF₂ ends, before relaxing and in one cell of its face, in F, Sr at 0.8 Å, F at 1.7 Å"], "other_endings": [], "bonding": "shortest distance across 2.71 Å (F–Ba, the film's atom first); contacts within 1.17 times their covalent radii and 0.7 Å of both atoms' shortest: F–Ba 5.8 per nm² at 2.71–3.00 Å", "structure": {"cell_A": [[4.144, 0.0, 0.0], [0.0, 20.719, 0.0], [0.0, 0.0, 51.2]], "symbols": "O Ba Sn O O Ba O O Ba Sn O O Ba O O Ba Sn O O Ba O O Ba Sn O O Ba O O Ba Sn O O Ba O O Ba Sn O O Ba O O Ba Sn O O Ba O O Ba Sn O O Ba O O Ba Sn O O Ba O O Ba Sn O O Ba O O Ba Sn O O Ba O O Ba Sn O O Ba O O Ba Sn O O Ba O O Ba Sn O O Ba O O Ba Sn O O Ba O F Sr F F Sr F F Sr F F Sr F F Sr F F Sr F F Sr F F Sr F F Sr F F Sr F F Sr F F Sr F F Sr F F Sr F F Sr F F Sr F F Sr F F Sr F F Sr F F Sr F F Sr F F Sr F F Sr F F Sr F F Sr F F Sr F F Sr F F Sr F F Sr F F Sr F F Sr F F Sr F F Sr F F Sr F F Sr F F Sr F", "substrate_atoms": 105, "positions_from_the_learned_potential_A": [[4.14, 0.0, 6.51], [2.07, 2.07, 6.61], [4.14, 0.0, 8.55], [2.07, 0.0, 8.55], [4.14, 2.07, 8.55], [2.07, 2.07, 10.49], [4.14, 0.0, 10.62], [2.07, 2.07, 13.11], [0.0, 0.0, 13.24], [2.07, 2.07, 15.19], [0.0, 2.07, 15.19], [2.07, 0.0, 15.19], [4.14, 4.14, 17.13], [2.07, 2.07, 17.26], [0.02, 0.02, 19.75], [2.07, 2.08, 19.9], [0.02, 0.0, 21.83], [2.1, 0.01, 21.8], [0.0, 2.09, 21.87], [2.11, 2.08, 23.8], [4.01, 4.22, 23.89], [4.14, 4.15, 6.51], [2.07, 6.22, 6.61], [4.14, 4.14, 8.55], [2.07, 4.14, 8.55], [4.14, 6.22, 8.55], [2.07, 6.22, 10.49], [4.14, 4.15, 10.62], [2.07, 6.22, 13.11], [0.0, 4.14, 13.24], [2.07, 6.22, 15.19], [0.0, 6.22, 15.19], [2.07, 4.14, 15.19], [4.14, 8.29, 17.13], [2.07, 6.22, 17.26], [4.11, 4.14, 19.76], [2.07, 6.21, 19.88], [4.12, 4.16, 21.85], [2.04, 4.14, 21.82], [4.14, 6.23, 21.81], [2.08, 6.24, 23.75], [0.11, 8.34, 23.87], [4.14, 8.29, 6.51], [2.07, 10.36, 6.61], [4.14, 8.29, 8.55], [2.07, 8.29, 8.55], [4.14, 10.36, 8.55], [2.07, 10.36, 10.49], [4.14, 8.29, 10.62], [2.07, 10.36, 13.11], [0.0, 8.29, 13.24], [2.07, 10.36, 15.19], [0.0, 10.36, 15.19], [2.07, 8.29, 15.19], [4.14, 12.43, 17.13], [2.07, 10.36, 17.26], [0.03, 8.28, 19.74], [2.09, 10.35, 19.87], [0.03, 8.29, 21.82], [2.1, 8.28, 21.81], [0.02, 10.36, 21.77], [2.03, 10.37, 23.72], [4.1, 12.4, 23.86], [4.14, 12.43, 6.51], [2.07, 14.5, 6.61], [4.14, 12.43, 8.55], [2.07, 12.43, 8.55], [4.14, 14.5, 8.55], [2.07, 14.5, 10.49], [4.14, 12.44, 10.62], [2.07, 14.5, 13.11], [0.0, 12.43, 13.24], [2.07, 14.5, 15.19], [0.0, 14.5, 15.19], [2.07, 12.43, 15.19], [4.14, 16.58, 17.13], [2.07, 14.5, 17.26], [4.14, 12.42, 19.73], [2.06, 14.5, 19.87], [4.14, 12.42, 21.81], [2.07, 12.43, 21.8], [4.14, 14.49, 21.77], [2.17, 14.49, 23.72], [4.14, 16.52, 23.84], [4.14, 16.58, 6.51], [2.07, 18.65, 6.61], [4.14, 16.58, 8.55], [2.07, 16.58, 8.55], [4.14, 18.65, 8.55], [2.07, 18.65, 10.49], [4.14, 16.58, 10.62], [2.07, 18.65, 13.11], [0.0, 16.58, 13.24], [2.07, 18.65, 15.19], [0.0, 18.65, 15.19], [2.07, 16.58, 15.19], [4.14, 20.72, 17.13], [2.07, 18.65, 17.26], [0.0, 16.58, 19.73], [2.09, 18.65, 19.88], [0.0, 16.56, 21.8], [2.07, 16.57, 21.78], [0.02, 18.64, 21.81], [1.96, 18.62, 23.76], [0.1, 20.7, 23.86], [1.09, 1.44, 44.69], [3.16, 0.3, 43.86], [1.08, 19.89, 43.01], [3.15, 0.27, 41.38], [1.08, 19.86, 40.53], [1.08, 1.46, 39.68], [1.08, 19.84, 38.02], [1.08, 1.44, 37.18], [3.15, 0.31, 36.33], [1.08, 1.42, 34.67], [3.15, 0.29, 33.82], [1.08, 19.88, 32.98], [3.15, 0.27, 31.32], [1.09, 19.86, 30.57], [1.07, 1.46, 29.71], [1.11, 19.81, 28.12], [1.0, 1.36, 27.31], [3.02, 0.31, 26.47], [3.16, 18.71, 44.69], [1.08, 17.57, 43.86], [3.16, 16.43, 43.01], [1.08, 17.54, 41.38], [3.15, 16.41, 40.53], [3.15, 18.73, 39.68], [3.15, 16.39, 38.02], [3.15, 18.71, 37.18], [1.08, 17.58, 36.33], [3.15, 18.69, 34.67], [1.08, 17.56, 33.82], [3.15, 16.43, 32.98], [1.08, 17.54, 31.32], [3.14, 16.41, 30.53], [3.17, 18.72, 29.7], [3.12, 16.44, 28.02], [3.22, 18.76, 27.29], [1.2, 17.74, 26.34], [1.09, 15.26, 44.69], [3.16, 14.11, 43.86], [1.08, 12.98, 43.01], [3.15, 14.09, 41.38], [1.08, 12.95, 40.53], [1.08, 15.28, 39.68], [1.08, 12.94, 38.02], [1.08, 15.26, 37.18], [3.15, 14.12, 36.33], [1.08, 15.24, 34.67], [3.15, 14.11, 33.82], [1.08, 12.97, 32.98], [3.15, 14.09, 31.32], [1.09, 12.95, 30.47], [1.06, 15.29, 29.61], [1.11, 13.01, 27.9], [1.0, 15.38, 27.17], [3.05, 14.26, 26.29], [3.16, 11.8, 44.69], [1.08, 10.66, 43.86], [3.16, 9.53, 43.01], [1.08, 10.63, 41.38], [3.15, 9.5, 40.53], [3.15, 11.82, 39.68], [3.15, 9.48, 38.02], [3.15, 11.8, 37.18], [1.08, 10.67, 36.33], [3.15, 11.78, 34.67], [1.08, 10.65, 33.82], [3.15, 9.52, 32.98], [1.08, 10.63, 31.32], [3.14, 9.49, 30.44], [3.17, 11.83, 29.54], [3.12, 9.48, 27.86], [3.25, 11.87, 27.04], [1.19, 10.65, 26.27], [1.09, 8.35, 44.69], [3.16, 7.21, 43.86], [1.08, 6.07, 43.01], [3.15, 7.18, 41.38], [1.08, 6.05, 40.53], [1.08, 8.37, 39.68], [1.08, 6.03, 38.02], [1.08, 8.35, 37.18], [3.15, 7.22, 36.33], [1.08, 8.33, 34.67], [3.15, 7.2, 33.82], [1.08, 6.07, 32.98], [3.15, 7.18, 31.32], [1.09, 6.04, 30.45], [1.06, 8.36, 29.53], [1.1, 5.94, 27.89], [0.95, 8.28, 27.02], [2.99, 7.03, 26.25], [3.16, 4.9, 44.69], [1.08, 3.75, 43.86], [3.16, 2.62, 43.01], [1.08, 3.73, 41.38], [3.15, 2.59, 40.53], [3.15, 4.92, 39.68], [3.15, 2.58, 38.02], [3.15, 4.9, 37.18], [1.08, 3.76, 36.33], [3.15, 4.88, 34.67], [1.08, 3.75, 33.82], [3.15, 2.61, 32.98], [1.08, 3.73, 31.32], [3.15, 2.61, 30.53], [3.17, 4.92, 29.58], [3.16, 2.53, 28.07], [3.28, 4.74, 27.07], [1.29, 3.51, 26.3]], "relaxed_positions_A": [[4.14, 0.0, 6.51], [2.07, 2.07, 6.61], [4.14, 0.0, 8.55], [2.07, 0.0, 8.55], [4.14, 2.07, 8.55], [2.07, 2.07, 10.49], [4.14, 0.0, 10.62], [2.07, 2.07, 13.11], [0.0, 0.0, 13.24], [2.07, 2.07, 15.19], [0.0, 2.07, 15.19], [2.07, 0.0, 15.19], [4.14, 4.14, 17.13], [2.07, 2.07, 17.26], [0.02, 0.02, 19.77], [2.07, 2.08, 19.89], [0.02, 0.01, 21.84], [2.09, 0.01, 21.81], [-0.0, 2.09, 21.88], [2.11, 2.08, 23.79], [4.01, 4.23, 23.91], [4.14, 4.15, 6.51], [2.07, 6.22, 6.61], [4.14, 4.14, 8.55], [2.07, 4.14, 8.55], [4.14, 6.22, 8.55], [2.07, 6.22, 10.49], [4.14, 4.15, 10.62], [2.07, 6.22, 13.11], [0.0, 4.14, 13.24], [2.07, 6.22, 15.19], [0.0, 6.22, 15.19], [2.07, 4.14, 15.19], [4.14, 8.29, 17.13], [2.07, 6.22, 17.26], [4.11, 4.15, 19.78], [2.07, 6.21, 19.88], [4.11, 4.16, 21.86], [2.03, 4.14, 21.84], [4.14, 6.23, 21.83], [2.08, 6.24, 23.74], [0.11, 8.33, 23.9], [4.14, 8.29, 6.51], [2.07, 10.36, 6.61], [4.14, 8.29, 8.55], [2.07, 8.29, 8.55], [4.14, 10.36, 8.55], [2.07, 10.36, 10.49], [4.14, 8.29, 10.62], [2.07, 10.36, 13.11], [0.0, 8.29, 13.24], [2.07, 10.36, 15.19], [0.0, 10.36, 15.19], [2.07, 8.29, 15.19], [4.14, 12.43, 17.13], [2.07, 10.36, 17.26], [0.03, 8.28, 19.76], [2.08, 10.35, 19.86], [0.03, 8.29, 21.83], [2.1, 8.28, 21.82], [0.01, 10.36, 21.79], [2.03, 10.37, 23.71], [4.09, 12.4, 23.89], [4.14, 12.43, 6.51], [2.07, 14.5, 6.61], [4.14, 12.43, 8.55], [2.07, 12.43, 8.55], [4.14, 14.5, 8.55], [2.07, 14.5, 10.49], [4.14, 12.44, 10.62], [2.07, 14.5, 13.11], [0.0, 12.43, 13.24], [2.07, 14.5, 15.19], [0.0, 14.5, 15.19], [2.07, 12.43, 15.19], [4.14, 16.58, 17.13], [2.07, 14.5, 17.26], [4.13, 12.42, 19.75], [2.06, 14.5, 19.86], [4.14, 12.42, 21.82], [2.06, 12.43, 21.82], [4.14, 14.49, 21.8], [2.16, 14.49, 23.71], [4.14, 16.52, 23.86], [4.14, 16.58, 6.51], [2.07, 18.65, 6.61], [4.14, 16.58, 8.55], [2.07, 16.58, 8.55], [4.14, 18.65, 8.55], [2.07, 18.65, 10.49], [4.14, 16.58, 10.62], [2.07, 18.65, 13.11], [0.0, 16.58, 13.24], [2.07, 18.65, 15.19], [0.0, 18.65, 15.19], [2.07, 16.58, 15.19], [4.14, 20.72, 17.13], [2.07, 18.65, 17.26], [-0.0, 16.57, 19.75], [2.08, 18.66, 19.88], [-0.0, 16.57, 21.82], [2.07, 16.57, 21.81], [0.01, 18.64, 21.83], [1.97, 18.62, 23.75], [0.09, 20.71, 23.87], [1.09, 1.44, 44.66], [3.16, 0.3, 43.83], [1.09, 19.89, 42.98], [3.16, 0.27, 41.35], [1.08, 19.86, 40.5], [1.09, 1.46, 39.65], [1.09, 19.84, 37.99], [1.09, 1.44, 37.15], [3.16, 0.31, 36.3], [1.09, 1.42, 34.64], [3.16, 0.29, 33.8], [1.09, 19.88, 32.95], [3.16, 0.27, 31.29], [1.09, 19.86, 30.52], [1.08, 1.45, 29.69], [1.11, 19.8, 28.1], [1.0, 1.34, 27.28], [3.03, 0.31, 26.48], [3.16, 18.71, 44.66], [1.09, 17.57, 43.83], [3.16, 16.43, 42.98], [1.09, 17.54, 41.35], [3.16, 16.41, 40.5], [3.16, 18.73, 39.65], [3.16, 16.39, 37.99], [3.16, 18.71, 37.15], [1.09, 17.58, 36.3], [3.16, 18.69, 34.64], [1.09, 17.56, 33.8], [3.16, 16.43, 32.95], [1.09, 17.54, 31.29], [3.15, 16.4, 30.48], [3.17, 18.72, 29.68], [3.12, 16.44, 28.01], [3.23, 18.76, 27.26], [1.2, 17.74, 26.36], [1.09, 15.26, 44.66], [3.16, 14.11, 43.83], [1.09, 12.98, 42.98], [3.16, 14.09, 41.35], [1.08, 12.95, 40.5], [1.09, 15.28, 39.65], [1.09, 12.94, 37.99], [1.09, 15.26, 37.15], [3.16, 14.12, 36.3], [1.09, 15.24, 34.64], [3.16, 14.11, 33.8], [1.09, 12.97, 32.95], [3.16, 14.09, 31.29], [1.1, 12.94, 30.41], [1.07, 15.29, 29.59], [1.11, 13.01, 27.88], [1.0, 15.38, 27.13], [3.05, 14.27, 26.3], [3.16, 11.8, 44.66], [1.09, 10.66, 43.83], [3.16, 9.53, 42.98], [1.09, 10.63, 41.35], [3.16, 9.5, 40.5], [3.16, 11.82, 39.65], [3.16, 9.48, 37.99], [3.16, 11.8, 37.15], [1.09, 10.67, 36.3], [3.16, 11.78, 34.64], [1.09, 10.65, 33.8], [3.16, 9.52, 32.95], [1.09, 10.63, 31.29], [3.14, 9.49, 30.38], [3.18, 11.83, 29.51], [3.13, 9.47, 27.83], [3.27, 11.87, 26.98], [1.2, 10.65, 26.27], [1.09, 8.35, 44.66], [3.16, 7.21, 43.83], [1.09, 6.07, 42.98], [3.16, 7.18, 41.35], [1.08, 6.05, 40.5], [1.09, 8.37, 39.65], [1.09, 6.03, 37.99], [1.09, 8.35, 37.15], [3.16, 7.22, 36.3], [1.09, 8.33, 34.64], [3.16, 7.2, 33.8], [1.09, 6.07, 32.95], [3.16, 7.18, 31.29], [1.1, 6.04, 30.39], [1.06, 8.35, 29.5], [1.09, 5.94, 27.87], [0.94, 8.27, 26.95], [2.99, 7.01, 26.26], [3.16, 4.9, 44.66], [1.09, 3.75, 43.83], [3.16, 2.62, 42.98], [1.09, 3.73, 41.35], [3.16, 2.59, 40.5], [3.16, 4.92, 39.65], [3.16, 2.58, 37.99], [3.16, 4.9, 37.15], [1.09, 3.76, 36.3], [3.16, 4.88, 34.64], [1.09, 3.75, 33.8], [3.16, 2.61, 32.95], [1.09, 3.73, 31.29], [3.15, 2.62, 30.49], [3.18, 4.91, 29.56], [3.16, 2.52, 28.06], [3.3, 4.72, 27.01], [1.29, 3.5, 26.3]], "largest_force_eV_per_A": 0.018}, "run_times": ["structure search with the learned potential PET-MAD and D3 (213 atoms): 309 s on 16 vCPUs (AMD EPYC).", "r²SCAN+rVV10 potentials and edges of a bulk crystal in our DFT code, 2 runs (3 to 7 atoms): 5 to 8 s each on 16 vCPUs (AMD EPYC, Intel Xeon).", "HSE06 band edges of a bulk crystal in our DFT code, 2 runs (3 to 7 atoms): 8 to 9 s each on 16 vCPUs (Intel Xeon).", "r²SCAN+rVV10 relaxation of a slab in our DFT code, 3 runs (105 to 213 atoms): 37 to 1,201 s each on 16 vCPUs (AMD EPYC).", "r²SCAN+rVV10 single point of a slab in our DFT code (213 atoms): 275 s on 60 vCPUs (Intel Xeon).", "r²SCAN+rVV10 single point of a slab in our DFT code, 2 runs (105 to 108 atoms): 53 to 151 s each on 16 vCPUs (AMD EPYC)."]}